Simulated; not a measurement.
{"material": "R-3m CuAlO₂(01-12) on I4/mmm Ba₂ZnN₂(001)", "family": "junctions of semiconductors and insulators", "design": {"substrate": "Ba2ZnN2", "film": "CuAlO2", "fit": 1}, "method": "One abrupt interface between two stoichiometric slabs in vacuum, at 0 K, with the film strained to the substrate. Indices are on the axes of each space group's standard setting. Each crystal was relaxed beforehand in r²SCAN+rVV10 in VASP. The learned potential PET-MAD ranked its faces and endings, and with D3 chose the arrangement, and but for magnetic metals and some other magnets set the film's thinning and inner displacements and each slab's far face, which DFT holds as they are. r²SCAN+rVV10 in our DFT code (PAW, 480 eV, dipole correction) relaxed up to 6 Å on each side of the interface, and the same atoms of each slab alone, for up to three pairs of endings. The values are those of the pair with the highest work of separation less the cost of its two cuts, which is the potential's less what the bare slabs gain in DFT. Band edges are those of the unstrained bulk crystals in HSE06, plus any spin–orbit shift from r²SCAN in VASP, lined up by the atoms' potentials in each slab's middle, and followed to the interface along any field there.", "check_against_measurements": {"summary": "The valence offsets were compared with published measurements on 103 pairs, whatever face was measured, and the conduction offsets on 40, many of them derived from measured gaps. They were 0.91 and 0.93 eV off (root mean square). Half of the valence offsets were within 0.38 eV, but 19 missed by over 1 eV, and the worst by 3.9 eV. Sorted afterwards, those with a face that is said to be made neutral by a partly filled plane, or with a warning of a field, did no better than predicting no change, and those with a gap of over 6 eV were about 1.2 eV off. The work and the dipole are unchecked. About a fifth of the library was added after this comparison: most of its magnets, ordered alloys and semimetals, every crystal of over 24 atoms, and those with Pr, Nd or a noble gas.", "properties": {"valence offset": {"bar": "missed, with a mean error in a change of 0.92 eV, against a bar of 0.35 and 1.76 for predicting no change", "least_change_taken_as_resolved": "0.95 eV"}, "conduction offset": {"bar": "missed, with a mean error in a change of 0.70 eV, against a bar of 0.35 and 1.42 for predicting no change", "least_change_taken_as_resolved": "0.95 eV"}}}, "known_limit": "Our DFT code often warns that a k-mesh, which is shifted off Γ, lacks the crystal's symmetry. For 107 bulk crystals with that warning, the HSE06 gaps were within 0.1 eV of VASP's. Its effect on the slabs is untested.", "warnings": ["Nothing tests how far the two crystals would react in time, or whether this interface could be grown. Other faces, endings or oxygen contents can give very different values."], "caution": "Some of these results are doubtful; see the notes after them.", "substrate": {"formula": "Ba2ZnN2", "space_group": "I4/mmm", "lattice_lengths_A": [4.146, 4.146, 12.914], "face": "(001)", "cells_in_the_ending": 1, "outer_planes_before_relaxing": "BaN, Zn at 2.0 Å", "on_the_relaxed_bare_face": "each element's outermost atom lies at a depth of 0.0 Å for Ba, 0.3 Å for N and 2.1 Å for Zn", "hse06_gap_eV": 1.18, "r2scan_rvv10_gap_without_spin_orbit_coupling_eV": 0.67, "spin_orbit_coupling_included": true, "bare_ionisation_energy_eV": 1.68, "bare_electron_affinity_eV": 0.5}, "film": {"formula": "CuAlO2", "space_group": "R-3m", "lattice_lengths_A": [2.834, 2.834, 16.945], "face": "(01-12)", "cells_in_the_ending": 1, "outer_planes_before_relaxing": "O, CuAl at 0.5 Å, O at 1.0 Å, O at 2.4 Å", "on_the_relaxed_bare_face": "each element's outermost atom lies at a depth of 0.0 Å for O, 0.5 Å for Cu and 0.6 Å for Al", "note": "The lattice lengths are the unstrained crystal's, and the bare levels the strained film's.", "hse06_gap_eV": 3.5, "r2scan_rvv10_gap_without_spin_orbit_coupling_eV": 2.24, "spin_orbit_coupling_included": true, "bare_ionisation_energy_eV": 5.86, "bare_electron_affinity_eV": 2.36}, "fit": "2 cells of CuAlO₂(01-12) on 2 of Ba₂ZnN₂(001), with [01-1-1] along [1-10], in 34.4 Å² and 104 atoms; the film is strained by +3.4% and −0.3% in the plane and −0.7% along its normal", "values": {"valence_offset_eV": -1.12, "conduction_offset_eV": 1.2, "work_of_separation_J_per_m2": 0.9, "shortest_distance_across_A": 1.97, "interface_dipole_eV": 3.06, "alignment": "straddling (type I), with the lower conduction edge in Ba₂ZnN₂ and the higher valence edge in Ba₂ZnN₂"}, "standard_errors": {}, "definitions": {"valence_offset_eV": "The film's valence edge less the substrate's.", "conduction_offset_eV": "The film's conduction edge less the substrate's.", "work_of_separation_J_per_m2": "The energy to part the interface into two relaxed slabs, with the film still strained.", "shortest_distance_across_A": "The shortest distance between an atom of the substrate and one of the film.", "interface_dipole_eV": "How far joining raises the film's levels against the substrate's, from where a common vacuum level puts them."}, "search": ["the learned potential PET-MAD, with D3's dispersion, relaxed 32 placings, and has a work of separation of 0.66 J/m² for this one", "Ba₂ZnN₂ ends, before relaxing and in one cell of its face, in BaN, Zn at 2.0 Å", "CuAlO₂ ends, before relaxing and in one cell of its face, in O, CuAl at 0.5 Å, O at 1.0 Å, O at 2.4 Å"], "other_endings": [], "bonding": "shortest distance across 1.97 Å (Al–N, the film's atom first); contacts within 1.17 times their covalent radii and 0.7 Å of both atoms' shortest: Al–N 2.9 per nm² at 1.97 Å, O–Ba 17.5 per nm² at 2.77–3.27 Å, Al–Ba 2.9 per nm² at 2.97 Å, Cu–Ba 11.6 per nm² at 3.19–3.65 Å", "structure": {"cell_A": [[4.146, 4.146, 0.0], [-4.146, 4.146, 0.0], [0.0, 0.0, 57.6]], "symbols": "Ba N Zn N Ba Ba N Zn N Ba Ba N Zn N Ba Ba N Zn N Ba Ba N Zn N Ba Ba N Zn N Ba Ba N Zn N Ba Ba N Zn N Ba O Cu Al O O Cu Al O O Cu Al O O Cu Al O O Cu Al O O Cu Al O O Cu Al O O Cu Al O O Cu Al O O Cu Al O O Cu Al O O Cu Al O O Cu Al O O Cu Al O O Cu Al O O Cu Al O", "substrate_atoms": 40, "positions_from_the_learned_potential_A": [[-4.14, 4.14, 7.04], [-2.06, 6.22, 7.43], [-2.07, 6.22, 9.23], [2.07, 2.08, 11.05], [4.14, 4.14, 11.19], [2.07, 2.07, 13.62], [4.15, 4.15, 13.81], [0.0, 0.0, 15.63], [0.0, 0.0, 17.45], [2.07, 2.07, 17.64], [0.0, 0.0, 20.08], [2.07, 2.07, 20.26], [2.07, 2.07, 22.09], [2.07, 2.07, 23.91], [4.15, 4.15, 24.09], [2.08, 2.09, 26.56], [-0.04, 8.2, 26.68], [0.04, 0.15, 28.49], [0.12, 0.57, 30.24], [2.18, 2.26, 30.69], [0.01, 4.14, 7.04], [-2.06, 2.07, 7.43], [-2.07, 2.07, 9.23], [-2.08, 2.08, 11.05], [-0.0, 4.14, 11.19], [-2.07, 2.07, 13.62], [-0.0, 4.15, 13.81], [0.0, 4.15, 15.63], [0.0, 4.15, 17.45], [2.07, 6.22, 17.64], [0.0, 4.15, 20.08], [2.07, 6.22, 20.26], [-2.07, 2.07, 22.09], [-2.07, 2.07, 23.91], [-0.0, 4.15, 24.09], [-2.06, 2.09, 26.55], [-0.06, 3.99, 26.61], [0.06, 4.3, 28.39], [0.24, 4.82, 30.08], [-1.98, 2.23, 30.62], [-1.5, 2.89, 50.56], [1.38, 5.77, 50.07], [-1.87, 4.6, 50.01], [0.09, 4.49, 49.65], [-2.03, 4.43, 48.18], [0.85, 7.31, 47.71], [-0.18, 4.22, 47.75], [-0.41, 6.06, 47.24], [-0.5, 3.9, 45.91], [-1.76, 2.63, 45.4], [-0.72, 5.74, 45.4], [1.13, 5.51, 44.88], [-1.06, 5.42, 43.57], [-2.32, 4.15, 43.06], [0.79, 5.19, 43.06], [0.57, 7.03, 42.54], [0.46, 4.87, 41.23], [-0.8, 3.59, 40.72], [0.24, 6.7, 40.71], [-2.06, 2.33, 40.2], [-0.09, 6.38, 38.89], [-1.35, 5.11, 38.37], [1.76, 6.15, 38.37], [-2.62, 3.85, 37.84], [1.44, 5.84, 36.52], [0.18, 4.57, 36.08], [-2.95, 3.52, 36.03], [-1.08, 3.31, 35.58], [-3.2, 3.24, 34.1], [-0.34, 6.07, 33.72], [-1.23, 3.17, 33.79], [-1.64, 4.85, 33.14], [0.57, 0.82, 50.56], [3.45, 3.7, 50.07], [0.2, 2.53, 50.01], [2.16, 2.41, 49.65], [0.04, 2.36, 48.18], [2.92, 5.24, 47.71], [1.9, 2.15, 47.75], [1.66, 3.98, 47.24], [1.58, 1.83, 45.91], [0.31, 0.56, 45.4], [1.35, 3.67, 45.4], [3.2, 3.44, 44.88], [1.02, 3.35, 43.57], [-0.24, 2.08, 43.06], [2.87, 3.11, 43.06], [2.64, 4.95, 42.54], [2.53, 2.79, 41.23], [1.28, 1.52, 40.72], [2.31, 4.63, 40.71], [0.02, 0.25, 40.2], [1.98, 4.31, 38.89], [0.72, 3.04, 38.37], [3.83, 4.08, 38.37], [-0.55, 1.77, 37.84], [3.51, 3.76, 36.51], [2.24, 2.49, 36.05], [-0.87, 1.44, 36.03], [0.98, 1.23, 35.54], [-1.16, 1.19, 34.09], [1.68, 4.05, 33.7], [0.75, 1.01, 33.73], [0.45, 2.75, 33.13]], "relaxed_positions_A": [[-4.14, 4.14, 7.04], [-2.06, 6.22, 7.43], [-2.07, 6.22, 9.23], [2.07, 2.08, 11.05], [4.14, 4.14, 11.19], [2.07, 2.07, 13.62], [4.15, 4.15, 13.81], [0.0, 0.0, 15.63], [0.0, 0.0, 17.45], [2.07, 2.07, 17.64], [0.0, 0.0, 20.08], [2.07, 2.07, 20.26], [2.07, 2.07, 22.09], [2.07, 2.07, 23.91], [4.15, 4.15, 24.09], [2.08, 2.11, 26.61], [0.06, 8.42, 27.24], [0.14, 0.26, 29.06], [0.14, 0.31, 30.94], [2.26, 2.38, 30.61], [0.01, 4.14, 7.04], [-2.06, 2.07, 7.43], [-2.07, 2.07, 9.23], [-2.08, 2.08, 11.05], [-0.0, 4.14, 11.19], [-2.07, 2.07, 13.62], [0.0, 4.15, 13.81], [0.0, 4.15, 15.63], [0.0, 4.15, 17.45], [2.07, 6.22, 17.64], [0.0, 4.15, 20.08], [2.07, 6.22, 20.26], [-2.07, 2.07, 22.09], [-2.07, 2.07, 23.91], [0.0, 4.15, 24.09], [-2.05, 2.12, 26.65], [-0.07, 4.04, 26.54], [0.05, 4.27, 28.34], [0.36, 4.76, 30.0], [-2.04, 2.25, 30.68], [-1.55, 2.78, 50.04], [1.34, 5.66, 49.55], [-1.92, 4.49, 49.48], [0.04, 4.38, 49.13], [-2.08, 4.33, 47.66], [0.8, 7.2, 47.19], [-0.22, 4.11, 47.23], [-0.46, 5.95, 46.72], [-0.54, 3.79, 45.38], [-1.81, 2.52, 44.88], [-0.77, 5.63, 44.88], [1.08, 5.4, 44.36], [-1.1, 5.31, 43.05], [-2.36, 4.04, 42.54], [0.75, 5.08, 42.53], [0.52, 6.92, 42.02], [0.42, 4.76, 40.71], [-0.84, 3.49, 40.19], [0.19, 6.6, 40.19], [-2.1, 2.22, 39.68], [-0.14, 6.27, 38.37], [-1.4, 5.0, 37.85], [1.71, 6.04, 37.85], [-2.67, 3.75, 37.35], [1.42, 5.75, 36.01], [0.16, 4.48, 35.62], [-3.0, 3.46, 35.5], [-1.1, 3.22, 35.16], [-3.22, 3.09, 33.61], [-0.35, 5.91, 33.34], [-1.22, 3.1, 33.4], [-1.64, 4.73, 32.71], [0.52, 0.71, 50.04], [3.41, 3.59, 49.55], [0.16, 2.42, 49.48], [2.12, 2.3, 49.13], [-0.01, 2.25, 47.66], [2.88, 5.13, 47.19], [1.85, 2.04, 47.23], [1.62, 3.87, 46.72], [1.53, 1.72, 45.38], [0.27, 0.45, 44.88], [1.3, 3.56, 44.88], [3.15, 3.33, 44.36], [0.97, 3.24, 43.05], [-0.29, 1.97, 42.54], [2.82, 3.0, 42.53], [2.6, 4.85, 42.02], [2.49, 2.68, 40.71], [1.23, 1.41, 40.19], [2.27, 4.52, 40.19], [-0.03, 0.14, 39.68], [1.93, 4.2, 38.37], [0.68, 2.93, 37.85], [3.78, 3.97, 37.85], [-0.58, 1.66, 37.35], [3.45, 3.63, 36.01], [2.18, 2.36, 35.51], [-0.87, 1.33, 35.5], [0.92, 1.11, 35.01], [-1.24, 1.11, 33.6], [1.58, 3.97, 33.32], [0.56, 0.74, 32.81], [0.41, 2.68, 32.7]], "largest_force_eV_per_A": 0.076}, "notes_on_the_results": {"warnings": ["Alone, the slab of Ba₂ZnN₂ carries a field, by which its bare levels were moved 0.12 eV.", "Alone, the slab of Ba₂ZnN₂ has states deep in its gap, as a face that isn't fully reconstructed does. Its bare levels, the dipole and the work may therefore be far from a real surface's, and so may the line-up where the crystals hardly bond."]}, "run_times": ["structure search with the learned potential PET-MAD and D3 (104 atoms): 226 s on 16 vCPUs (AMD EPYC).", "r²SCAN+rVV10 potentials and edges of a bulk crystal in our DFT code, 2 runs (4 to 5 atoms): 5 s each on 16 vCPUs (AMD EPYC).", "HSE06 band edges of a bulk crystal in our DFT code, 2 runs (4 to 5 atoms): 6 to 9 s each on 16 vCPUs (AMD EPYC, Intel Xeon).", "r²SCAN+rVV10 relaxation of a slab in our DFT code, 3 runs (40 to 104 atoms): 206 to 3,628 s each on 16 vCPUs (AMD EPYC).", "r²SCAN+rVV10 single point of a slab in our DFT code, 2 runs (40 to 104 atoms): 82 to 847 s each on 16 vCPUs (AMD EPYC).", "r²SCAN+rVV10 relaxation of a slab in our DFT code (64 atoms): 72 s on 16 vCPUs (Intel Xeon).", "r²SCAN+rVV10 single point of a slab in our DFT code (64 atoms): 22 s on 16 vCPUs (AMD EPYC)."]}